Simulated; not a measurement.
{"property": "nucleation of a metal on a surface: a small cluster, flat against heaped", "metal": "Al", "atoms": 4, "substrate": "Ag(111)", "series": ["Al clusters on Ag(111), by the number of atoms", "Clusters of 4 atoms on Ag(111), by the metal", "Clusters of 4 Al atoms, by the substrate"], "slab": "The slab was cut from the bulk crystal, and its lowest 32 atoms are held. Its cell has 64 atoms.", "method": "Plane-wave PAW DFT, with a dipole correction, a 3×3 k-mesh and 0.15 eV of Gaussian smearing, from which the energies are extrapolated to none. r²SCAN+rVV10 (cutoff 450 eV) chose the structures. RPBE (420 eV) and PBEsol (420 eV) relaxed those again wherever they give a value, with no wider search. Each of these has its own lattice constant. In the DFT code each final energy had a search for lower electronic states with collinear spins, which doesn't try every magnetic order. There is no spin–orbit, zero-point or thermal term, and no vibrations were calculated. The free atom is in each method's lowest state, which needn't be the real atom's.", "search": "The learned potentials PET-MAD-S v1.6.0 and PET-OMat-S v1.0.0 (with D3) relaxed 200 random, grown and altered starts, and any that split or came within 4.3 Å of its periodic image was dropped. r²SCAN+rVV10 at 450 eV on a 2×2 k-mesh shifted off Γ began to relax 15 of their low structures, and went on with 8, of which 4 had the full settings. A potential also chose some of the relaxations' steps, but every structure here ends on DFT's own forces (at most 0.06 eV/Å, or 0.08 in the other relaxed methods).", "definitions": "A cluster is heaped if an atom sits on top of others, or stands over 1.2 Å above one and clearly further from the slab, so an upright one counts. Any other is called flat, and can be tilted, puckered or even three-dimensional. Either may be a saddle. One under which a bond of the slab has parted counts apart, as reacted. Reactions, alloying and defects weren't searched for. But for their difference, the energies are of the lower of flat and heaped, and a positive binding is a gain.", "known_errors": "This method missed our own marks against measurements. In r²SCAN+rVV10, dimers' binding on metals had a median error of 47% (0.09 eV; always guessing the measured median gives 34%), too strong in 6 of 14, with the right sign in 10 of 11 changes over 0.1 eV. Lone atoms' binding, nearly all on metals, had a median error of 26% (0.53 eV; always guessing the measured median gives 15%), too strong in 21 of 26, with the right sign in 48 of 62 changes over 0.1 eV. Whether the flat cluster of six is the lower gave the observed wetting in 50 of 59 pairs, and wrongly said 'wets' in 9 and 'does not wet' in 0, while guessing that metals alone are wetted gets 50. No nitride, silica or passivated face was among these. A search of twice the effort from another seed, on 25 random pairs of this sort, ended over 0.1 eV lower for 8 of 129 structures and as much higher for 1 (by at most 1.2 eV, or 11% of that one's binding against free atoms). It found 6 forms that the first hadn't, and missed 3. With a denser mesh (and a metal one layer thicker) or a wider sheet, the binding per atom of 12 clusters of four against free atoms moved by at most 0.09 eV (2%). Heaped less flat moved by at most 0.11 eV (10% of its mean size), but for one case whose new search missed the lowest heap, by 2.0 eV.", "energies_eV": {"heaped less flat, for the whole cluster (positive if flat is lower)": {"r²SCAN+rVV10": 0.61, "RPBE": 0.44, "PBEsol": 0.61}, "binding per atom, against lone adatoms": {"r²SCAN+rVV10": 0.62, "RPBE": 0.6, "PBEsol": 0.5}, "binding of the last atom, against a lone adatom": {"r²SCAN+rVV10": 0.98, "RPBE": 0.97, "PBEsol": 0.8}, "energy per atom over the bulk metal": {"r²SCAN+rVV10": 0.47, "RPBE": 0.53, "PBEsol": 0.41}, "binding per atom, against free atoms": {"r²SCAN+rVV10": 3.26, "RPBE": 2.63, "PBEsol": 3.4}, "binding against two clusters, of 2 and 2 atoms": {"r²SCAN+rVV10": 1.17, "RPBE": 1.12, "PBEsol": 1.0}}, "agreement_on_the_sign": {"heaped less flat, for the whole cluster (positive if flat is lower)": "all 3 methods agree", "binding per atom, against lone adatoms": "all 3 methods agree"}, "structures_in_r²SCAN+rVV10": {"surface_cell_ang": [[11.53, 0.0], [5.77, 9.99]], "flat": {"shape": "planar", "raised_atoms": 0, "distances_between_neighbours_ang": [2.67, 2.69, 2.69, 2.7, 2.77], "each_atom's_nearest_in_the_slab_ang": ["Ag 2.64, Ag 2.70, Ag 2.76", "Ag 2.62, Ag 2.64, Ag 2.71", "Ag 2.65, Ag 2.70, Ag 2.78", "Ag 2.62, Ag 2.62, Ag 2.66"], "heights_over_the_clean_slab's_highest_atom_but_H_ang": [2.06, 2.0, 2.07, 2.01], "largest_move_of_a_slab_atom_but_H_ang": 0.22, "bader_charge_e": 1.94, "atoms'_Hirshfeld_moments_muB": [0.0, 0.0, 0.0, 0.0], "moment_of_the_cell_muB": 0.0, "work_function_eV": 4.41, "binding_within_the_cluster_lifted_off_and_frozen_eV": 6.38, "binding_of_that_frozen_cluster_to_the_slab_eV": 6.68, "distance_to_its_periodic_image_ang": 7.9, "atoms_from_its_middle_ang": ["Al 0.69 1.21 0.03", "Al -2.00 1.14 -0.03", "Al -0.68 -1.21 0.03", "Al 1.99 -1.15 -0.03"], "nearest_slab_atoms_ang": ["Ag 2.26 0.49 -2.05", "Ag 0.71 -2.18 -2.06", "Ag -3.61 0.42 -1.98", "Ag -2.15 2.92 -1.97", "Ag 0.74 2.96 -1.95", "Ag -2.19 -2.10 -1.95", "Ag 3.61 -2.08 -1.92", "Ag -0.63 0.38 -2.25"]}, "heaped": {"shape": "three-dimensional", "raised_atoms": 1, "distances_between_neighbours_ang": [2.57, 2.57, 2.57, 2.98, 2.98, 2.99], "each_atom's_nearest_in_the_slab_ang": ["Ag 4.28", "Ag 2.55, Ag 2.65, Ag 2.65", "Ag 2.55, Ag 2.65, Ag 2.65", "Ag 2.55, Ag 2.65, Ag 2.65"], "heights_over_the_clean_slab's_highest_atom_but_H_ang": [3.87, 1.97, 1.97, 1.97], "largest_move_of_a_slab_atom_but_H_ang": 0.08, "bader_charge_e": 2.06, "atoms'_Hirshfeld_moments_muB": [0.0, 0.0, 0.0, 0.0], "moment_of_the_cell_muB": 0.0, "work_function_eV": 4.35, "binding_within_the_cluster_lifted_off_and_frozen_eV": 6.16, "binding_of_that_frozen_cluster_to_the_slab_eV": 6.29, "distance_to_its_periodic_image_ang": 8.5, "atoms_from_its_middle_ang": ["Al 0.00 0.00 1.43", "Al -1.49 -0.86 -0.48", "Al 0.00 1.72 -0.48", "Al 1.49 -0.86 -0.48"], "nearest_slab_atoms_ang": ["Ag 2.92 -1.69 -2.42", "Ag 0.00 3.37 -2.42", "Ag -2.92 -1.69 -2.42", "Ag -1.51 0.87 -2.49", "Ag 0.00 -1.74 -2.49", "Ag 1.50 0.87 -2.49"]}}, "lone_adatom": {"binding_against_the_free_atom_eV": {"r²SCAN+rVV10": 2.64, "RPBE": 2.03, "PBEsol": 2.9}, "in_r²SCAN+rVV10": {"each_atom's_nearest_in_the_slab_ang": ["Ag 2.58, Ag 2.58, Ag 2.58"], "heights_over_the_clean_slab's_highest_atom_but_H_ang": [1.92], "largest_move_of_a_slab_atom_but_H_ang": 0.06, "bader_charge_e": 0.78, "atoms'_Hirshfeld_moments_muB": [0.0], "moment_of_the_cell_muB": 0.0, "work_function_eV": 4.35}}, "free_atom's_unpaired_electrons": {"r²SCAN+rVV10": 1.0, "RPBE": 1.0, "PBEsol": 1.0}, "bulk_metal_cohesive_energy_eV": {"r²SCAN+rVV10": 3.74, "RPBE": 3.16, "PBEsol": 3.81}, "clean_slab_in_r²SCAN+rVV10": {"work_function_eV": 4.53}, "other_runs": "Those of the lone adatom, the clean slab and the other references are in this pair's record of two atoms, and each smaller cluster's in its own.", "run_times": ["search for a cluster's structures on the learned potential PET-MAD-S v1.6.0 (68 atoms): 361 s on 8 vCPUs (AMD EPYC).", "search for a cluster's structures on the learned potential PET-OMat-S v1.0.0 (68 atoms): 212 s on 8 vCPUs (AMD EPYC).", "r²SCAN+rVV10 points of a first look at a cluster (first steps chosen on PET-MAD-S v1.6.0, corrected to them), in the DFT code, 7 runs (68 atoms): 140 to 210 s each on 8 vCPUs (AMD EPYC 9755, Intel Xeon).", "r²SCAN+rVV10 points of a first look at a cluster (first steps chosen on PET-OMat-S v1.0.0, corrected to them), in the DFT code, 8 runs (68 atoms): 134 to 270 s each on 8 vCPUs (AMD EPYC 9755, Intel Xeon).", "r²SCAN+rVV10 points that relax a cluster (first steps chosen on PET-OMat-S v1.0.0, corrected to them), in the DFT code (68 atoms): 197 s on 8 vCPUs (AMD EPYC 9755).", "r²SCAN+rVV10 points that relax a cluster, with the search for lower states (first steps chosen on PET-MAD-S v1.6.0, corrected to them), in the DFT code, 3 runs (68 atoms): 480 to 641 s each on 16 vCPUs (AMD EPYC, Intel Xeon).", "r²SCAN+rVV10 points that relax a cluster, with the search for lower states (first steps chosen on PET-OMat-S v1.0.0, corrected to them), in the DFT code (68 atoms): 1,153 s on 16 vCPUs (Intel Xeon Platinum 8488C).", "RPBE points that relax a cluster, with the search for lower states (first steps chosen on PET-MAD-S v1.6.0, corrected to them), in the DFT code, 2 runs (68 atoms): 446 to 558 s each on 16 vCPUs (Intel Xeon).", "PBEsol points that relax a cluster, with the search for lower states (first steps chosen on PET-MAD-S v1.6.0, corrected to them), in the DFT code, 2 runs (68 atoms): 435 to 436 s each on 16 vCPUs (Intel Xeon).", "r²SCAN+rVV10 single points of a cluster lifted off its slab, with the search for lower states, in the DFT code, 2 runs (4 atoms): 210 to 212 s each on 8 vCPUs (AMD EPYC 9755)."]}